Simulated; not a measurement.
{"formula": "GdO2", "space_group": "C2/m", "property": "orbital make-up of the electronic states", "method": {"name": "r²SCAN, with Löwdin's projections of the states", "program": "our DFT code", "known_error": "In our tests on 61 crystals, our DFT code and VASP agreed within 0.05 eV on a centre and 1 point on a share nine times in ten, but another choice of orbitals often changes a share by 10 to 60% of itself, and typically moves a centre by 0.1 eV, or by 0.3 for an early metal's d and 0.7 for a metal's p."}, "notes": ["Our DFT code projects the states on free atoms' orbitals, made orthogonal by Löwdin's method, and our own script averages over energy, so counts and shares are approximate.", "A shell's centre is the mean energy of the middle 80% of its filled states, over all its element's atoms, and its marks are the means around their 10% and 90% points. Its count includes its share of the bonds, so a formally empty shell has one too.", "What a shell has below the lowest energy that is counted, as in the 2s bands of N, O and F, is left out, so its count can be short.", "r²SCAN puts Gd's filled 4f states about 3 eV too high, and its empty ones too low.", "Energies are from the valence-band top, and states are counted down to −12 eV. A shell may have gaps between its marks, so its centre is a mean and needn't be a level. Weight in a distant band can pull a mark far out, and the centre too.", "The shares of the highest filled and the lowest empty state are means over any states that are degenerate with them. Those within 0.3 eV can differ, since a flatter band nearby can outweigh that state.", "The rest of the states lies in shells that aren't named, such as most elements' outer s, or in no orbital, as between the atoms. Most metals' empty p shells aren't projected on, so their neighbours' counts and shares take in part of that weight.", "The d shell of Gd is wide enough to take in part of the neighbours' states, so its weight in the filled states can be too high.", "These states are calculated without spin–orbit coupling, which would split Gd 4f.", "The remaining notes are on the crystal's structure and ground state.", "The gap in r²SCAN is typically 20 to 30% too narrow, by our tests.", "r²SCAN can choose the wrong magnetic order, or give one to a crystal that really has none."], "values": {"filled_shells": {"Gd 5d": {"electrons_per_atom": 1.2, "centre_eV": -2.69, "lower_mark_eV": -5.0, "upper_mark_eV": -1.1}, "Gd 4f": {"electrons_per_atom": 7.1, "centre_eV": -2.47, "lower_mark_eV": -2.9, "upper_mark_eV": -1.8}, "O 2p": {"electrons_per_atom": 4.6, "centre_eV": -2.49, "lower_mark_eV": -5.3, "upper_mark_eV": -0.5}}, "shares_within_0.3_eV_of_the_valence_band_top_percent": {"O 2p": 89, "Gd 4f": 6, "Gd 5d": 3, "the rest": 2}, "shares_within_0.3_eV_of_the_conduction_band_bottom_percent": {"Gd 4f": 36, "O 2p": 35, "Gd 5d": 16, "the rest": 12}, "shares_of_the_highest_filled_state_percent": {"O 2p": 90, "Gd 4f": 7, "Gd 5d": 1, "the rest": 1}, "shares_of_the_lowest_empty_state_percent": {"O 2p": 38, "Gd 4f": 25, "Gd 5d": 14, "the rest": 23}}, "structure": {"cell": {"a": 6.587, "b": 3.901, "c": 6.342, "beta": 97.87}, "sites": [["Gd", "4i", 0.1968, 0, 0.2301], ["O", "4i", 0.1508, 0, 0.8576], ["O", "4i", 0.4182, 0, 0.5698]], "relaxed_in": "r²SCAN", "starting_structure": "a guess, made by putting other elements into another crystal's structure, and relaxing or resizing it with learned potentials"}, "ground_state": {"method": "r²SCAN", "program": "our DFT code", "energy_above_hull_meV_per_atom": 0, "magnetic_order": "antiferromagnetic"}, "run_times": {"this_property": ["Our DFT code, r²SCAN single point with density of states (6 atoms, 256 k-points, 2,601-point k-mesh for the density of states, spin-polarised): 29 s on 16 vCPUs (AMD EPYC)."]}}